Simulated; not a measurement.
{"formula": "Na3BiV2O8", "space_group": "P2_1/c", "property": "orbital make-up of the electronic states", "method": {"name": "r²SCAN, with Löwdin's projections of the states", "program": "our DFT code", "known_error": "In our tests on 61 crystals, our DFT code and VASP agreed within 0.05 eV on a centre and 1 point on a share nine times in ten, but another choice of orbitals often changes a share by 10 to 60% of itself, and typically moves a centre by 0.1 eV, or by 0.3 for an early metal's d and 0.7 for a metal's p."}, "notes": ["Our DFT code projects the states on free atoms' orbitals, made orthogonal by Löwdin's method, and our own script averages over energy, so counts and shares are approximate.", "A shell's centre is the mean energy of the middle 80% of its filled states, over all its element's atoms, and its marks are the means around their 10% and 90% points. Its count includes its share of the bonds, so a formally empty shell has one too.", "What a shell has below the lowest energy that is counted, as in the 2s bands of N, O and F, is left out, so its count can be short.", "Energies are from the valence-band top, and states are counted down to −12 eV, or −17 for Bi 6s. A shell may have gaps between its marks, so its centre is a mean and needn't be a level. Weight in a distant band can pull a mark far out, and the centre too.", "The shares of the highest filled and the lowest empty state are means over any states that are degenerate with them. Those within 0.3 eV can differ, since a flatter band nearby can outweigh that state.", "The rest of the states lies in shells that aren't named, such as most elements' outer s, or in no orbital, as between the atoms. Most metals' empty p shells aren't projected on, so their neighbours' counts and shares take in part of that weight.", "These states are calculated without spin–orbit coupling, which would split Bi 6p.", "The remaining notes are on the crystal's structure and ground state.", "With spin–orbit coupling a gap in r²SCAN is usually too narrow, so it needn't be nearer the real one than the gap without."], "structure": {"cell": {"a": 5.48, "b": 9.961, "c": 8.886, "beta": 125.98}, "sites": [["Na", "2a", 0, 0, 0], ["Na", "4e", 0.3019, 0.1396, 0.7979], ["Bi", "2d", 0.5, 0, 0.5], ["V", "4e", 0.211, 0.682, 0.2212], ["O", "4e", 0.1225, 0.1294, 0.4785], ["O", "4e", 0.185, 0.6463, 0.7484], ["O", "4e", 0.2596, 0.5989, 0.3996], ["O", "4e", 0.5104, 0.6436, 0.2112]], "relaxed_in": "r²SCAN", "starting_structure": "a guess, made by putting other elements into another crystal's structure, and relaxing or resizing it with learned potentials"}, "values": {"filled_shells": {"Bi 6s": {"electrons_per_atom": 1.8, "centre_eV": -7.82, "lower_mark_eV": -9.3, "upper_mark_eV": -0.2}, "Bi 6p": {"electrons_per_atom": 1.2, "centre_eV": -4.17, "lower_mark_eV": -4.6, "upper_mark_eV": -2.1}, "V 3d": {"electrons_per_atom": 3.0, "centre_eV": -3.46, "lower_mark_eV": -4.4, "upper_mark_eV": -2.4}, "O 2p": {"electrons_per_atom": 4.9, "centre_eV": -2.47, "lower_mark_eV": -4.1, "upper_mark_eV": -1.0}}, "shares_within_0.3_eV_of_the_valence_band_top_percent": {"O 2p": 73, "Bi 6s": 15, "V 3d": 6, "the rest": 5}, "shares_within_0.3_eV_of_the_conduction_band_bottom_percent": {"V 3d": 64, "O 2p": 18, "Bi 6p": 13, "the rest": 5}, "shares_of_the_highest_filled_state_percent": {"O 2p": 75, "Bi 6s": 14, "V 3d": 5, "the rest": 6}, "shares_of_the_lowest_empty_state_percent": {"V 3d": 66, "Bi 6p": 17, "O 2p": 12, "the rest": 5}}, "ground_state": {"method": "r²SCAN", "program": "our DFT code", "energy_above_hull_meV_per_atom": 0, "magnetic_order": "none"}, "notes_on_the_results": {"notes": ["The remaining notes are on the crystal's structure and ground state.", "Without spin–orbit coupling, a wide gap in r²SCAN of an oxide of Bi is typically within about 10% of the measured edge of absorption."]}, "run_times": {"this_property": ["Our DFT code, r²SCAN single point with density of states (28 atoms, 60 k-points, 480-point k-mesh for the density of states): 74 s on 16 vCPUs (Intel Xeon)."]}}